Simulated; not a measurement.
{"material": "amorphous Si₅₁La₄₉ oxynitride with 9% N", "family": "silicate, aluminate and oxynitride glasses", "design": {"Al": 0, "Mg": 0, "Sr": 0, "La": 49, "Y": 0, "Sc": 0, "Ta": 0, "Ti": 0, "nitrogen": 9}, "nominal_atomic_percent": {"Si": 19.03, "La": 18.29, "O": 57.04, "N": 5.64}, "method": "One small cell of this glass, which a learned potential quenched from the melt. r²SCAN in the DFT code relaxed the atoms without spin, in a cell whose volume the potential had set, and HSE06 was run on the result. A gap lies between a cell's highest filled and lowest empty levels at Γ, so tail and defect states count. The formation energy is from the elements' crystals and O₂ and N₂ molecules, with no correction. The quench is many orders of magnitude faster than any real melt's, and the glass has no hydrogen or pores, so a deposited film may be denser or lighter. This composition may crystallise, unmix or lose nitrogen when it is really melted.", "check_against_measurements": "None of these values has been checked against measurements.", "atoms_in_the_cell": {"La": 14, "N": 4, "O": 45, "Si": 15}, "shows_crystalline_order": false, "formation_energy_ev_per_atom": -3.191, "r2scan_gap_ev": 3.875, "hse06_gap_ev": 4.982, "relaxation": {"converged": true, "steps": 7, "energy_change_ev": -0.132, "largest_force_left_ev_per_angstrom": 0.043}, "structure_from_the_learned_potential": {"cubic_cell_side_angstrom": 10.443, "positions_angstrom": {"La": [[6.248, 6.342, 1.167], [3.714, 8.887, 5.388], [1.088, 1.758, 0.203], [9.392, 8.197, 9.766], [4.711, 3.248, 2.95], [3.076, 2.316, 6.775], [0.691, 3.843, 3.778], [9.558, 2.16, 7.276], [0.911, 5.557, 7.285], [8.375, 6.086, 5.029], [7.489, 0.35, 4.723], [2.187, 8.097, 1.379], [5.37, 6.025, 7.489], [5.981, 2.759, 9.893]], "N": [[8.243, 9.872, 2.372], [9.548, 5.671, 9.911], [1.238, 9.002, 5.965], [6.973, 8.546, 9.34]], "O": [[6.93, 2.305, 3.493], [0.854, 8.161, 8.49], [2.87, 4.666, 3.813], [3.263, 5.395, 8.475], [0.152, 5.669, 5.18], [7.897, 7.157, 2.754], [5.475, 9.893, 3.809], [10.156, 7.979, 1.599], [3.104, 1.72, 9.101], [3.896, 6.411, 5.595], [9.506, 8.516, 4.271], [1.79, 5.777, 0.189], [8.308, 3.093, 9.215], [5.339, 3.314, 7.658], [6.837, 3.956, 1.533], [9.845, 0.577, 5.242], [2.936, 9.851, 7.804], [0.549, 0.408, 8.064], [6.894, 5.237, 9.301], [2.875, 0.813, 4.874], [9.814, 0.151, 0.23], [3.32, 10.005, 2.581], [4.179, 4.256, 0.362], [7.207, 0.558, 0.135], [5.386, 8.419, 7.034], [5.116, 5.718, 3.168], [1.102, 3.267, 6.272], [6.498, 4.774, 5.81], [4.904, 2.678, 5.272], [5.029, 1.299, 1.692], [3.062, 7.396, 3.401], [7.574, 9.993, 6.982], [5.482, 9.186, 1.173], [0.84, 3.717, 9.223], [5.029, 0.083, 9.38], [1.005, 9.989, 3.423], [2.523, 10.007, 0.0], [0.459, 3.886, 1.34], [7.43, 2.279, 6.256], [8.804, 4.157, 3.433], [7.703, 7.292, 7.058], [8.783, 2.07, 1.679], [2.022, 1.925, 2.586], [4.089, 6.861, 0.166], [9.048, 4.763, 7.408]], "Si": [[1.265, 9.466, 7.573], [3.737, 6.039, 4.007], [2.282, 0.573, 3.402], [6.133, 3.236, 6.202], [8.967, 8.397, 2.666], [0.181, 9.64, 4.84], [0.444, 4.773, 0.001], [8.447, 4.728, 8.957], [6.199, 9.733, 10.211], [7.889, 3.178, 2.536], [8.536, 0.52, 1.169], [3.356, 5.484, 10.108], [6.932, 8.651, 7.574], [4.943, 10.266, 2.327], [3.399, 0.127, 9.229]]}}, "structure_relaxed_by_dft": {"cubic_cell_side_angstrom": 10.443, "positions_angstrom": {"La": [[6.251, 6.297, 1.197], [3.715, 8.877, 5.353], [1.156, 1.758, 0.216], [9.41, 8.176, 9.79], [4.658, 3.212, 2.971], [3.034, 2.298, 6.793], [0.646, 3.818, 3.805], [9.493, 2.12, 7.352], [0.865, 5.519, 7.282], [8.334, 6.076, 5.02], [7.491, 0.342, 4.743], [2.192, 8.068, 1.365], [5.393, 6.085, 7.522], [5.902, 2.73, 9.897]], "N": [[8.261, 9.893, 2.336], [9.511, 5.652, 9.933], [1.23, 9.064, 5.961], [6.971, 8.5, 9.317]], "O": [[6.883, 2.291, 3.516], [0.845, 8.249, 8.503], [2.845, 4.664, 3.864], [3.244, 5.37, 8.467], [0.098, 5.65, 5.154], [7.927, 7.177, 2.735], [5.506, 9.859, 3.79], [10.212, 8.016, 1.631], [3.177, 1.702, 9.134], [3.938, 6.44, 5.585], [9.496, 8.571, 4.279], [1.748, 5.783, 0.152], [8.237, 3.083, 9.254], [5.318, 3.312, 7.686], [6.779, 3.927, 1.546], [9.847, 0.642, 5.199], [2.978, 9.841, 7.79], [0.668, 0.517, 8.034], [6.863, 5.253, 9.312], [2.918, 0.827, 4.843], [9.813, 0.208, 0.172], [3.344, 9.97, 2.575], [4.115, 4.222, 0.366], [7.207, 0.556, 0.098], [5.482, 8.525, 6.915], [5.103, 5.674, 3.181], [1.09, 3.299, 6.301], [6.474, 4.794, 5.865], [4.879, 2.709, 5.295], [5.03, 1.267, 1.674], [3.064, 7.367, 3.383], [7.747, 10.03, 7.066], [5.515, 9.16, 1.16], [0.795, 3.681, 9.24], [5.054, 0.026, 9.338], [1.025, 10.014, 3.412], [2.542, 9.972, 10.422], [0.479, 3.877, 1.359], [7.398, 2.286, 6.259], [8.758, 4.143, 3.429], [7.739, 7.317, 7.03], [8.75, 2.084, 1.675], [2.081, 1.923, 2.561], [4.07, 6.823, 0.164], [9.022, 4.728, 7.448]], "Si": [[1.29, 9.526, 7.57], [3.732, 6.021, 4.017], [2.32, 0.565, 3.378], [6.106, 3.251, 6.23], [8.988, 8.427, 2.668], [0.181, 9.697, 4.827], [0.41, 4.751, 0.01], [8.403, 4.708, 8.99], [6.225, 9.705, 10.193], [7.836, 3.153, 2.547], [8.544, 0.544, 1.132], [3.322, 5.456, 10.093], [7.007, 8.691, 7.552], [4.976, 10.238, 2.312], [3.433, 0.102, 9.224]]}}, "run_times": ["a learned potential's quench at 7 K/ps in LAMMPS, 4 melts to a run, 4 runs (399 to 402 atoms): 3,752 to 3,775 s each on 4 vCPUs (AMD EPYC).", "a learned potential's quench of 6 small cells in LAMMPS (78 atoms): 240 s on 4 vCPUs (AMD EPYC).", "r²SCAN relaxation, 6 runs (78 to 80 atoms): 29 to 71 s each on 16 vCPUs (AMD EPYC, Intel Xeon).", "r²SCAN single point, 6 runs (78 to 80 atoms): 7 to 15 s each on 16 vCPUs (AMD EPYC, Intel Xeon).", "HSE06 single point, 6 runs (78 to 80 atoms): 15 to 25 s each on 16 vCPUs (AMD EPYC, Intel Xeon)."]}